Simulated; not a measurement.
{"material": "amorphous Si₈₈La₁₂ oxynitride with 22% N", "family": "silicate, aluminate and oxynitride glasses", "design": {"Al": 0, "Mg": 0, "Sr": 0, "La": 12, "Y": 0, "Sc": 0, "Ta": 0, "Ti": 0, "nitrogen": 22}, "nominal_atomic_percent": {"Si": 32.03, "La": 4.37, "O": 49.61, "N": 13.99}, "method": "One small cell of this glass, which a learned potential quenched from the melt. r²SCAN in the DFT code relaxed the atoms without spin, in a cell whose volume the potential had set, and HSE06 was run on the result. A gap lies between a cell's highest filled and lowest empty levels at Γ, so tail and defect states count. The formation energy is from the elements' crystals and O₂ and N₂ molecules, with no correction. The quench is many orders of magnitude faster than any real melt's, and the glass has no hydrogen or pores, so a deposited film may be denser or lighter. This composition may crystallise, unmix or lose nitrogen when it is really melted.", "check_against_measurements": "None of these values has been checked against measurements.", "atoms_in_the_cell": {"La": 4, "N": 12, "O": 40, "Si": 26}, "shows_crystalline_order": false, "formation_energy_ev_per_atom": -2.504, "r2scan_gap_ev": 3.26, "hse06_gap_ev": 4.326, "relaxation": {"converged": true, "steps": 7, "energy_change_ev": -0.117, "largest_force_left_ev_per_angstrom": 0.043}, "structure_from_the_learned_potential": {"cubic_cell_side_angstrom": 10.436, "positions_angstrom": {"La": [[1.511, 10.08, 8.755], [7.429, 8.44, 2.158], [1.234, 2.856, 3.478], [4.53, 2.018, 6.097]], "N": [[5.845, 8.001, 4.004], [8.201, 1.289, 0.763], [6.161, 4.905, 9.69], [6.266, 2.022, 9.424], [8.455, 1.511, 5.585], [0.99, 8.281, 3.732], [0.541, 0.588, 4.497], [5.959, 2.973, 1.91], [5.534, 0.327, 1.088], [5.955, 0.172, 5.196], [5.636, 5.495, 3.168], [9.777, 8.542, 8.798]], "O": [[7.139, 6.09, 5.295], [4.46, 5.88, 5.566], [7.337, 0.741, 3.08], [0.428, 2.467, 6.495], [2.886, 9.766, 2.078], [10.109, 10.342, 6.991], [3.299, 3.626, 4.718], [5.419, 6.957, 0.899], [0.327, 5.531, 3.106], [5.626, 7.55, 8.78], [2.391, 4.356, 6.958], [4.982, 8.554, 6.534], [3.458, 2.014, 1.913], [9.762, 6.599, 5.307], [6.922, 3.404, 4.4], [8.788, 3.257, 9.365], [8.274, 6.601, 7.516], [8.624, 4.282, 6.284], [8.429, 0.683, 8.638], [9.618, 3.357, 4.089], [0.3, 1.984, 1.757], [8.672, 9.489, 4.377], [9.798, 9.926, 2.147], [0.9, 3.512, 8.948], [9.968, 5.757, 9.121], [3.731, 4.77, 1.618], [9.031, 6.978, 1.978], [0.226, 0.398, 10.215], [1.93, 6.018, 5.012], [3.561, 0.489, 10.155], [5.337, 10.102, 8.565], [3.365, 7.203, 2.638], [7.763, 7.127, 10.046], [3.524, 9.247, 4.509], [7.471, 9.14, 7.385], [4.157, 3.17, 10.099], [8.109, 4.625, 2.382], [5.101, 3.48, 7.534], [10.188, 4.571, 0.84], [2.553, 1.716, 7.641]], "Si": [[6.671, 4.157, 2.945], [6.222, 6.495, 9.886], [8.499, 5.898, 6.109], [3.785, 0.472, 1.376], [5.929, 8.781, 7.8], [2.692, 8.591, 3.261], [10.136, 1.117, 5.849], [8.41, 3.171, 5.099], [5.463, 3.563, 9.105], [10.284, 9.694, 3.734], [8.893, 9.715, 7.993], [10.056, 4.241, 9.679], [5.245, 0.686, 9.799], [7.558, 0.346, 4.67], [1.586, 3.032, 7.544], [5.723, 6.419, 4.614], [5.117, 9.14, 4.999], [0.613, 6.651, 4.289], [6.773, 1.425, 1.72], [9.484, 5.438, 2.038], [9.006, 7.052, 8.907], [9.866, 0.822, 1.125], [3.07, 5.004, 5.583], [4.506, 6.164, 2.058], [4.361, 3.299, 1.264], [7.968, 1.875, 9.599]]}}, "structure_relaxed_by_dft": {"cubic_cell_side_angstrom": 10.436, "positions_angstrom": {"La": [[1.513, 10.075, 8.752], [7.425, 8.428, 2.175], [1.214, 2.95, 3.434], [4.527, 2.019, 6.059]], "N": [[5.842, 7.985, 4.024], [8.231, 1.286, 0.75], [6.126, 4.91, 9.684], [6.289, 2.024, 9.442], [8.467, 1.519, 5.585], [0.994, 8.281, 3.75], [0.553, 0.622, 4.487], [5.962, 2.974, 1.931], [5.537, 0.351, 1.104], [5.962, 0.179, 5.141], [5.621, 5.486, 3.18], [9.764, 8.53, 8.774]], "O": [[7.112, 6.068, 5.309], [4.423, 5.899, 5.583], [7.39, 0.778, 3.067], [0.429, 2.48, 6.501], [2.889, 9.77, 2.091], [10.121, 10.328, 6.976], [3.323, 3.621, 4.713], [5.417, 6.963, 0.907], [0.313, 5.545, 3.074], [5.612, 7.555, 8.777], [2.39, 4.344, 6.957], [4.947, 8.601, 6.547], [3.46, 2.006, 1.931], [9.74, 6.575, 5.296], [6.937, 3.41, 4.41], [8.801, 3.252, 9.35], [8.243, 6.604, 7.522], [8.613, 4.281, 6.315], [8.43, 0.677, 8.61], [9.615, 3.392, 4.105], [0.339, 1.961, 1.743], [8.695, 9.505, 4.38], [9.83, 9.927, 2.153], [0.901, 3.519, 8.959], [9.964, 5.763, 9.106], [3.747, 4.762, 1.594], [9.02, 6.986, 1.975], [0.242, 0.391, 10.216], [1.898, 5.964, 4.985], [3.565, 0.448, 10.162], [5.365, 10.116, 8.588], [3.37, 7.203, 2.641], [7.751, 7.119, 10.047], [3.532, 9.249, 4.512], [7.463, 9.128, 7.371], [4.167, 3.097, 10.109], [8.099, 4.637, 2.379], [5.093, 3.432, 7.543], [10.155, 4.572, 0.83], [2.531, 1.701, 7.664]], "Si": [[6.675, 4.161, 2.962], [6.207, 6.497, 9.878], [8.479, 5.89, 6.12], [3.783, 0.478, 1.378], [5.928, 8.796, 7.806], [2.692, 8.586, 3.276], [10.155, 1.131, 5.854], [8.423, 3.183, 5.119], [5.463, 3.551, 9.111], [10.296, 9.72, 3.744], [8.891, 9.704, 7.97], [10.051, 4.25, 9.666], [5.252, 0.695, 9.822], [7.573, 0.366, 4.657], [1.585, 3.033, 7.556], [5.7, 6.405, 4.631], [5.132, 9.147, 4.999], [0.588, 6.632, 4.285], [6.8, 1.444, 1.715], [9.464, 5.444, 2.028], [8.987, 7.051, 8.904], [9.886, 0.809, 1.137], [3.061, 4.982, 5.579], [4.513, 6.156, 2.055], [4.37, 3.282, 1.268], [7.987, 1.868, 9.581]]}}, "run_times": ["a learned potential's quench at 7 K/ps in LAMMPS, 4 melts to a run, 4 runs (401 to 404 atoms): 4,142 to 4,609 s each on 4 vCPUs (AMD EPYC).", "a learned potential's quench of 6 small cells in LAMMPS (80 atoms): 329 s on 4 vCPUs (AMD EPYC).", "r²SCAN relaxation, 6 runs (80 to 82 atoms): 29 to 79 s each on 16 vCPUs (AMD EPYC, Intel Xeon).", "r²SCAN single point, 6 runs (80 to 82 atoms): 7 to 12 s each on 16 vCPUs (AMD EPYC, Intel Xeon).", "HSE06 single point, 6 runs (80 to 82 atoms): 14 to 28 s each on 16 vCPUs (AMD EPYC, Intel Xeon)."]}